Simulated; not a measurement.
{"title": "Re dissolved in ordered TiAlN₂", "series": ["Guests in ordered TiAlN₂, between the sites", "Guests in ordered TiAlN₂, on the Al site", "Guests in ordered TiAlN₂, on the Ti site", "Re in conducting nitrides, between the sites", "Re in conducting nitrides, on a metal's site"], "method": "Plane-wave PAW DFT in our DFT code, in a neutral periodic cell of the ideal crystal, of fixed size, at 0 K, with no zero-point energy or spin–orbit coupling. The learned potential PET-OMat-S 1.0 proposed starting structures, and gives none of the values. r²SCAN relaxed them with quicker settings: a 2×2×2 k-mesh, a smearing of 0.2 eV, coarser grids, larger cores for a host's late metals, and plane waves that fade out around 390 eV. r²SCAN's energies are single points at those structures, on a 6×6×6 mesh (interpolated from a coarser one) with that cutoff at 510 eV and a search for lower electronic and magnetic states, and are extrapolated from a smearing of 0.1 eV to none. PBEsol, RPBE and optB86b-vdW gave single points on the coarse mesh, with spin only where r²SCAN has moments and with those structures stretched to each one's own lattice, and take r²SCAN's correction for the mesh.", "definitions": "A solution energy is that of putting one guest atom in the crystal, and is positive where that costs energy. The guest comes from hexagonal close-packed Re. A removed host atom joins its own pure element (hexagonal close-packed Ti; face-centred cubic Al; N₂ gas), so energies for different sites aren't for one equilibrium. A relaxation volume is by how much the defect would swell the crystal at a fixed shape (which the bulk modulus also assumes), from the cell's pressure. The strain energy is roughly what that swelling would take off the solution energy, and hasn't been taken off.", "known_errors": "These solution energies haven't been checked against measurements. In tests, a final mesh 1.6 times as dense moved 9 solution energies by 0.03 eV on average (0.9% of their size, and 0.06 eV at most). Cells of twice the size moved 15 solution energies by 0.05 eV on average (1.4% of their size, and 0.19 eV at most). VASP in our DFT code's place moved 9 solution energies by 0.01 eV on average (0.3% of their size, and 0.03 eV at most).", "host": {"name": "ordered TiAlN₂", "structure": "rock salt with its two metals in the γ-LiFeO₂ order, as a model of the random alloy", "space_group": "I4_1/amd (141)", "r²SCAN lattice constants, Å": [4.155, 4.155, 8.316], "r²SCAN bulk modulus, GPa": 278, "supercell": "128 sites, at least 11.75 Å from their images", "formation energy, eV per atom": {"r²SCAN": -1.56, "PBEsol": -1.51, "RPBE": -1.14, "optB86b-vdW": -1.54}, "r²SCAN mean Bader charges, e": {"Ti": 1.85, "Al": 2.54, "N": -2.19}}, "sites": {"on the Ti site": {"solution energy, eV": {"against pure Ti": {"r²SCAN": 4.26, "PBEsol": 3.98, "RPBE": 3.94, "optB86b-vdW": 4.06}}, "agreement": "r²SCAN, PBEsol, RPBE and optB86b-vdW put it from 3.94 to 4.26 eV, a spread of 8% of r²SCAN's value.", "in r²SCAN": {"guest's nearest atoms' distances, Å": {"N": [2.12, 2.12, 2.12, 2.12, 2.18, 2.19]}, "guest's Bader charge, e": 1.33, "guest's Bader volume, Å³": 12.2, "guest's moment, μB": 0.0, "relaxation volume, Å³": 0.5, "those distances in the perfect crystal, Å": {"N": [2.08, 2.08, 2.08, 2.08, 2.18, 2.18]}, "guest's distance from the site, Å": 0.0, "largest move of a host atom, Å": 0.07, "strain energy of the fixed cell, eV": 0.0, "atoms around the guest (x y z from it, Å)": "N 0.00 2.12 -0.11; N 0.00 -2.12 -0.11; N -2.12 0.00 0.12; N 2.12 0.00 0.12; N 0.00 0.00 -2.18; N 0.00 0.00 2.19; Ti -2.03 0.00 -2.03; Ti 2.03 0.00 -2.03; Ti 0.00 2.03 2.03; Ti 0.00 -2.04 2.04; Al 2.09 2.09 0.00; Al -2.09 2.09 0.00; Al -2.09 -2.09 0.00; Al 2.09 -2.09 0.00; Al 0.00 2.11 -2.09; Al 0.00 -2.12 -2.09; Al -2.11 0.00 2.10; Al 2.12 0.00 2.10"}}, "on the Al site": {"solution energy, eV": {"against pure Al": {"r²SCAN": 2.71, "PBEsol": 2.43, "RPBE": 2.49, "optB86b-vdW": 2.54}}, "agreement": "r²SCAN, PBEsol, RPBE and optB86b-vdW put it from 2.43 to 2.71 eV, a spread of 10% of r²SCAN's value.", "in r²SCAN": {"guest's nearest atoms' distances, Å": {"N": [2.12, 2.12, 2.17, 2.17, 2.17, 2.17]}, "guest's Bader charge, e": 1.24, "guest's Bader volume, Å³": 12.4, "guest's moment, μB": 0.0, "relaxation volume, Å³": 2.8, "those distances in the perfect crystal, Å": {"N": [1.98, 1.98, 2.08, 2.08, 2.08, 2.08]}, "guest's distance from the site, Å": 0.0, "largest move of a host atom, Å": 0.14, "strain energy of the fixed cell, eV": 0.01, "atoms around the guest (x y z from it, Å)": "N 0.00 0.00 2.12; N 0.00 0.00 -2.12; N 2.16 0.00 -0.16; N -2.16 0.00 -0.16; N 0.00 2.16 0.15; N 0.00 -2.16 0.15; Ti 2.03 0.00 1.98; Ti -2.03 0.00 1.98; Ti 0.00 2.04 -1.98; Ti 0.00 -2.04 -1.98; Ti 2.05 -2.05 0.00; Ti 2.05 2.05 0.00; Ti -2.05 -2.05 0.00; Ti -2.05 2.05 0.00; Al 0.00 -2.13 2.12; Al 0.00 2.13 2.12; Al 2.12 0.00 -2.12; Al -2.12 0.00 -2.12"}}, "added, as an interstitial": {"solution energy, eV": {"r²SCAN": 11.31, "PBEsol": 11.02, "RPBE": 10.32, "optB86b-vdW": 10.82}, "agreement": "r²SCAN, PBEsol, RPBE and optB86b-vdW put it from 10.32 to 11.31 eV, a spread of 9% of r²SCAN's value.", "in r²SCAN": {"form": "The guest lies off the sites, 1.2 Å from the nearest. Empty or shared site: Al (1.2 Å from the guest). An atom of Al (2.2 Å from the guest) lies off the sites, 1.8 Å from an atom of N.", "guest's nearest atoms' distances, Å": {"N": [1.91, 1.96, 2.14], "Al": [2.17, 2.33], "Ti": [2.34, 2.44]}, "guest's Bader charge, e": -0.43, "guest's Bader volume, Å³": 15.9, "guest's moment, μB": 0.0, "relaxation volume, Å³": 28.5, "atoms around the guest (x y z from it, Å)": "N -1.69 -0.45 0.78; N 1.12 -0.39 -1.57; N 0.86 1.78 0.80; Al 1.46 -1.00 1.27; Al -1.57 -0.60 -1.61; Ti -1.36 1.73 0.80; Ti 0.90 1.71 -1.50; N -1.29 1.71 -1.51; Ti -1.16 -2.42 0.66; Ti 0.80 -2.41 -1.28; Ti -1.16 -0.44 2.70; N 0.99 -2.74 0.91; N 0.96 -0.46 2.91; N 3.11 -0.51 0.65; N -1.30 -2.58 -1.52; Al 0.87 1.62 2.78; Al 3.02 -0.46 -1.38; Ti 2.92 1.64 0.71", "strain energy of the fixed cell, eV": 0.62}}}, "run_times": ["r²SCAN relaxation of the perfect supercell, in our DFT code (128 atoms): 61 s on 16 vCPUs (AMD EPYC).", "r²SCAN single points at the full cutoff, on the fine mesh with a search for lower electronic states, and on the coarse mesh, in our DFT code (128 atoms): 960 s on 16 vCPUs (AMD EPYC).", "single points in PBEsol, RPBE, optB86b-vdW, in our DFT code (128 atoms): 77 s on 8 vCPUs (AMD EPYC).", "relaxations of a reference crystal or molecule in each functional, in our DFT code, 10 runs (1 to 8 atoms): 6 to 107 s each on 8 vCPUs (AMD EPYC, Intel Xeon).", "a search for single sites' forms with the learned potential PET-OMat-S 1.0, which only proposes structures, 2 runs (128 atoms): 74 to 93 s each on 4 vCPUs (AMD EPYC).", "r²SCAN relaxations of one site, in our DFT code, 2 runs (128 atoms): 138 to 188 s each on 8 vCPUs (Intel Xeon 6975P-C).", "r²SCAN single points at the full cutoff, on the fine mesh with a search for lower electronic states, and on the coarse mesh, in our DFT code, 5 runs (128 to 129 atoms): 33 to 73 s each on one H100.", "single points in PBEsol, RPBE, optB86b-vdW, in our DFT code, 3 runs (128 to 129 atoms): 9 to 19 s each on one H100.", "a search for forms and paths with the learned potential PET-OMat-S 1.0, which only proposes structures, 2 runs (129 atoms): 2,166 to 2,469 s each on 8 vCPUs (AMD EPYC, Intel Xeon).", "a stretch of the search for the lowest path, which is many r²SCAN relaxations and elastic bands, in our DFT code (129 atoms): 513 s on one H100."]}